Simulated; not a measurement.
{"material": "P-3m1 Mg₃Nb₆O₁₁(01-12) on P-4m2 InGaSb₂(001) [zincblende (100)]", "family": "junctions of semiconductors and insulators", "design": {"substrate": "InGaSb2", "film": "Mg3Nb6O11", "fit": 1}, "method": "One abrupt interface between two stoichiometric slabs in vacuum, at 0 K, with the film strained to the substrate. Indices are on the axes of each space group's standard setting. Each crystal was relaxed beforehand in r²SCAN+rVV10 in VASP. The learned potential PET-MAD ranked its faces and endings, and with D3 chose the arrangement, and but for magnetic metals and some other magnets set the film's thinning and inner displacements and each slab's far face, which DFT holds as they are. r²SCAN+rVV10 in our DFT code (PAW, 480 eV, dipole correction) relaxed up to 6 Å on each side of the interface, and the same atoms of each slab alone, for up to three pairs of endings. The values are those of the pair with the highest work of separation less the cost of its two cuts, which is the potential's less what the bare slabs gain in DFT. A further search with PET-MAD and D3 then tried InGaSb₂(001) with endings that keep alternate atoms of a plane, as on a chessboard. Its best pair of endings was relaxed in the same way, with its next if that was within 0.5 J/m², unless the potential put them over 1.5 J/m² behind the first search's best. They're ranked against single points of the first search's leading pair on that build, whose relaxed bare film they use where they share it. In that ranking the cuts' costs are from the bare slabs' DFT energies. Any lead of under 0.4 J/m² then counts as a tie, as does one against a further pair that rests on the cost of a slab whose two faces are unlike. Band edges are those of the unstrained bulk crystals in HSE06, plus any spin–orbit shift, lined up by the atoms' potentials in each slab's middle, and followed to the interface along any field there. The spin–orbit shifts of InGaSb₂ are HSE06's own, on that build. They're how far the whole zone's edges move, against the mean potential, when the coupling is turned on. The spin–orbit shifts of Mg₃Nb₆O₁₁ are from r²SCAN in VASP.", "check_against_measurements": {"summary": "The valence offsets were compared with published measurements on 103 pairs, whatever face was measured, and the conduction offsets on 40, many of them derived from measured gaps. They were 0.91 and 0.93 eV off (root mean square). Half of the valence offsets were within 0.38 eV, but 19 missed by over 1 eV, and the worst by 3.9 eV. Sorted afterwards, those with a face that is said to be made neutral by a partly filled plane, or with a warning of a field, did no better than predicting no change, and those with a gap of over 6 eV were about 1.2 eV off. The work and the dipole are unchecked. About a fifth of the library was added after this comparison: most of its magnets, ordered alloys and semimetals, every crystal of over 24 atoms, and those with Pr, Nd or a noble gas.", "properties": {"valence offset": {"bar": "missed, with a mean error in a change of 0.92 eV, against a bar of 0.35 and 1.76 for predicting no change", "least_change_taken_as_resolved": "0.95 eV"}, "conduction offset": {"bar": "missed, with a mean error in a change of 0.70 eV, against a bar of 0.35 and 1.42 for predicting no change", "least_change_taken_as_resolved": "0.95 eV"}}}, "warnings": ["Under this face, InGaSb₂'s ordered cell has planes with unlike shares of In and Ga, where a random alloy's are alike. So its bare levels and the values belong to this ordering and ending, and needn't be the alloy's.", "InGaSb₂ is a small ordered cell, which stands for a crystal whose mixed atoms are usually disordered. Its gap and band edges may differ from a random one's by a few tenths of an eV.", "Nothing tests how far the two crystals would react in time, or whether this interface could be grown. Other faces, endings or oxygen contents can give very different values."], "caution": "Some of these results are doubtful; see the notes after them.", "substrate": {"formula": "InGaSb2", "space_group": "P-4m2", "lattice_lengths_A": [4.445, 4.445, 6.388], "face": "(001)", "cells_in_the_ending": 2, "outer_planes_before_relaxing": "Ga, Sb₂ at 1.5 Å", "on_the_relaxed_bare_face": "each element's outermost atom lies at a depth of 0.0 Å for Sb, 0.0 Å for Ga and 1.8 Å for In", "hse06_gap_eV": 0.08, "r2scan_rvv10_gap_without_spin_orbit_coupling_eV": 0.06, "spin_orbit_coupling_included": true, "bare_ionisation_energy_eV": 4.33, "bare_electron_affinity_eV": 4.25}, "film": {"formula": "Mg3Nb6O11", "space_group": "P-3m1", "lattice_lengths_A": [6.031, 6.031, 7.445], "face": "(01-12)", "cells_in_the_ending": 1, "outer_planes_before_relaxing": "O, NbO₂ at 0.5 Å, MgNb₂O₂ at 1.0 Å, MgO at 1.5 Å (the cut goes through a plane of O₂, and leaves it partly filled, with O)", "on_the_relaxed_bare_face": "each element's outermost atom lies at a depth of 0.0 Å for O, 0.9 Å for Nb and 1.5 Å for Mg", "note": "The lattice lengths are the unstrained crystal's, and the bare levels the strained film's.", "hse06_gap_eV": 1.18, "r2scan_rvv10_gap_without_spin_orbit_coupling_eV": 0.48, "spin_orbit_coupling_included": true, "bare_ionisation_energy_eV": 3.92, "bare_electron_affinity_eV": 2.74}, "fit": "1 cell of Mg₃Nb₆O₁₁(01-12) on 4 of InGaSb₂(001), with [2-1-10] along [110], in 79.0 Å² and 224 atoms; the film is strained by +4.2% and −2.0% in the plane and −0.9% along its normal", "values": {"valence_offset_eV": -0.66, "conduction_offset_eV": 0.44, "work_of_separation_J_per_m2": null, "shortest_distance_across_A": 2.11, "interface_dipole_eV": null, "alignment": "straddling (type I), with the lower conduction edge in InGaSb₂ and the higher valence edge in InGaSb₂"}, "standard_errors": {"work_of_separation_J_per_m2": null, "valence_offset_eV": 0.14, "conduction_offset_eV": 0.14, "interface_dipole_eV": null, "shortest_distance_across_A": 0.33}, "definitions": {"valence_offset_eV": "The film's valence edge less the substrate's.", "conduction_offset_eV": "The film's conduction edge less the substrate's.", "work_of_separation_J_per_m2": "The energy to part the interface into two relaxed slabs, with the film still strained.", "shortest_distance_across_A": "The shortest distance between an atom of the substrate and one of the film.", "interface_dipole_eV": "How far joining raises the film's levels against the substrate's, from where a common vacuum level puts them.", "standard_errors": "Rough allowances for tied endings, a field in a slab, charge in r²SCAN's bands or a semimetal's gap on the k-mesh. They aren't statistical, and leave out the method's own error."}, "search": ["InGaSb₂(001) is made neutral by a partly filled outer plane, and ends, before relaxing and in 2 cells of its face, in Ga, Sb₂ at 1.5 Å", "Mg₃Nb₆O₁₁ ends, before relaxing and in one cell of its face, in O, NbO₂ at 0.5 Å, MgNb₂O₂ at 1.0 Å, MgO at 1.5 Å (the cut goes through a plane of O₂, and leaves it partly filled, with O)", "InGaSb₂'s indices are on its ordered cell's axes, and its (001) is the (100) face of its parent zincblende"], "other_endings": null, "bonding": "shortest distance across 2.11 Å (O–Ga, the film's atom first); contacts within 1.17 times their covalent radii and 0.7 Å of both atoms' shortest: O–Ga 1.3 per nm² at 2.11 Å, Nb–Ga 5.1 per nm² at 2.63–2.79 Å, Nb–Sb 3.8 per nm² at 2.92–3.05 Å, Mg–Sb 2.5 per nm² at 3.17–3.18 Å", "structure": {"cell_A": [[4.445, 4.445, 0.0], [-8.889, 8.889, 0.0], [0.0, 0.0, 61.44]], "symbols": "Ga Sb Sb In In Sb Sb Ga Ga Sb Sb In In Sb Sb Ga Ga Sb Sb In In Sb Sb Ga Ga Sb Sb In In Sb Sb Ga Ga Sb Sb In In Sb Sb Ga Ga Sb Sb In In Sb Sb Ga Ga Sb Sb In In Sb Sb Ga Ga Sb Sb In In Sb Sb Ga O Nb O O O O Mg Nb Nb Mg O Nb Nb Mg O O O O Nb O O Nb O O O O Mg Nb Nb Mg O Nb Nb Mg O O O O Nb O O Nb O O O O Mg Nb Nb Mg O Nb Nb Mg O O O O Nb O O Nb O O O O Mg Nb Nb Mg O Nb Nb Mg O O O O Nb O O Nb O O O O Mg Nb Nb Mg O Nb Nb Mg O O O O Nb O O Nb O O O O Mg Nb Nb Mg O Nb Nb Mg O O O O Nb O O Nb O O O O Mg Nb Nb Mg O Nb Nb Mg O O O O Nb O O Nb O O O O Mg Nb Nb Mg O Nb Nb Mg O O O O Nb O", "substrate_atoms": 64, "positions_from_the_learned_potential_A": [[-2.22, 6.67, 6.57], [2.22, 4.73, 6.59], [-2.22, 4.17, 6.58], [0.0, 0.0, 8.37], [-0.0, 4.45, 8.37], [-0.0, 6.67, 10.1], [0.01, 2.23, 10.1], [-2.22, 6.67, 11.57], [-2.22, 2.22, 11.57], [2.22, 4.44, 13.06], [-2.22, 4.44, 13.06], [0.0, 0.0, 14.76], [0.0, 4.44, 14.76], [0.0, 6.67, 16.47], [0.0, 2.22, 16.47], [-2.22, 6.67, 17.96], [-2.22, 2.22, 17.96], [2.22, 4.44, 19.44], [-2.22, 4.44, 19.44], [0.0, 0.0, 21.15], [0.0, 4.44, 21.15], [0.0, 6.67, 22.86], [0.0, 2.22, 22.86], [-2.22, 6.67, 24.35], [-2.22, 2.22, 24.35], [2.11, 4.46, 25.71], [-2.29, 4.46, 25.95], [-8.8, 8.83, 27.01], [0.01, 4.38, 27.59], [0.23, 6.44, 29.54], [0.68, 1.94, 28.86], [2.76, 5.44, 29.45], [2.22, 2.22, 6.57], [-2.22, 9.17, 6.59], [-6.66, 8.61, 6.58], [-4.44, 4.45, 8.37], [-4.44, 8.89, 8.37], [-4.45, 11.12, 10.1], [-4.44, 6.67, 10.1], [2.22, 2.22, 11.57], [-6.67, 6.67, 11.57], [-2.22, 8.89, 13.06], [-6.67, 8.89, 13.06], [-4.44, 4.44, 14.76], [-4.44, 8.89, 14.76], [-4.44, 11.11, 16.47], [-4.44, 6.67, 16.47], [2.22, 2.22, 17.96], [-6.67, 6.67, 17.96], [-2.22, 8.89, 19.44], [-6.67, 8.89, 19.44], [-4.44, 4.44, 21.15], [-4.44, 8.89, 21.15], [-4.44, 11.11, 22.86], [-4.44, 6.67, 22.86], [2.22, 2.22, 24.35], [-6.67, 6.67, 24.35], [-2.22, 8.89, 25.98], [-6.43, 8.87, 25.68], [-0.04, 8.82, 27.85], [-4.49, 8.94, 27.72], [-5.16, 11.46, 29.03], [-5.1, 6.84, 29.55], [-7.5, 7.67, 30.5], [-2.69, 4.26, 54.87], [-4.24, 4.7, 54.0], [1.98, 2.21, 54.4], [4.13, 4.43, 54.17], [-4.36, 6.54, 53.86], [-1.69, 8.85, 54.06], [-5.82, 10.22, 52.94], [2.06, 4.2, 53.78], [0.15, 1.95, 53.75], [-1.95, 10.82, 53.4], [2.46, 6.32, 53.4], [-1.48, 3.97, 53.06], [0.47, 6.03, 52.76], [-2.84, 7.55, 52.99], [-3.9, 10.67, 52.87], [-6.38, 8.32, 52.85], [-3.82, 3.82, 52.36], [-1.55, 6.07, 52.57], [-3.92, 12.67, 52.24], [2.84, 3.52, 51.97], [0.72, 1.49, 51.9], [0.72, 3.61, 51.49], [-1.5, 10.32, 51.43], [-3.71, 8.14, 51.3], [0.81, 5.63, 50.83], [-1.31, 3.58, 50.99], [-0.21, 9.03, 50.71], [-5.93, 7.87, 50.82], [-3.5, 10.3, 50.81], [-1.25, 5.56, 50.39], [-5.66, 10.01, 50.53], [-5.35, 12.12, 49.91], [-7.77, 9.69, 49.89], [2.24, 6.63, 49.84], [-3.21, 5.54, 49.83], [-1.17, 7.56, 49.83], [1.35, 2.99, 49.46], [3.56, 5.25, 49.34], [-3.16, 7.53, 49.22], [-5.29, 7.43, 48.86], [-3.07, 9.65, 48.86], [-2.98, 11.78, 48.5], [-0.8, 5.17, 48.39], [1.39, 7.4, 48.27], [-7.36, 9.33, 47.91], [-4.97, 11.72, 47.91], [0.55, 3.82, 47.86], [-0.78, 7.18, 47.82], [-2.81, 5.13, 47.82], [3.96, 4.85, 47.36], [-0.48, 9.29, 47.36], [-4.63, 6.96, 46.91], [-2.6, 9.01, 46.9], [-5.96, 10.31, 46.86], [1.95, 4.81, 46.81], [-0.45, 2.42, 46.81], [-2.36, 11.18, 46.45], [-4.61, 8.97, 46.34], [2.01, 6.8, 46.22], [-0.12, 6.71, 45.86], [-2.35, 4.48, 45.86], [-2.26, 6.61, 45.5], [4.37, 4.44, 45.38], [2.12, 2.23, 45.27], [-2.19, 8.6, 44.91], [-4.24, 6.55, 44.91], [-3.17, 11.99, 44.86], [-0.05, 2.01, 44.81], [2.36, 4.4, 44.82], [-4.2, 8.57, 44.36], [0.24, 4.12, 44.35], [0.54, 6.23, 43.9], [-1.88, 3.84, 43.9], [-0.79, 9.59, 43.86], [-6.21, 8.53, 43.81], [-4.16, 10.58, 43.81], [-1.63, 6.01, 43.45], [0.56, 8.24, 43.33], [-6.15, 10.52, 43.22], [0.6, 1.54, 42.85], [2.82, 3.76, 42.85], [2.91, 5.89, 42.5], [-3.79, 8.16, 42.38], [-1.6, 10.4, 42.26], [-1.47, 3.43, 41.9], [0.93, 5.83, 41.9], [-2.45, 6.82, 41.85], [-3.77, 10.18, 41.81], [-5.8, 8.12, 41.82], [0.97, 7.84, 41.36], [-3.48, 12.29, 41.35], [-7.63, 9.95, 40.9], [-5.6, 12.01, 40.89], [-0.06, 4.42, 40.86], [-1.04, 7.81, 40.8], [-3.44, 5.41, 40.81], [3.54, 5.29, 40.45], [1.29, 3.07, 40.33], [-0.98, 9.8, 40.21], [-3.11, 9.7, 39.85], [-5.34, 7.48, 39.85], [-5.25, 9.61, 39.49], [1.38, 7.44, 39.37], [-0.87, 5.23, 39.26], [-5.19, 11.6, 38.9], [-7.24, 9.55, 38.9], [2.72, 6.09, 38.85], [-3.05, 5.01, 38.81], [-0.63, 7.4, 38.81], [1.69, 2.67, 38.35], [-2.75, 7.12, 38.35], [-2.46, 9.23, 37.9], [-4.87, 6.84, 37.89], [-3.78, 12.58, 37.85], [-0.32, 2.64, 37.8], [1.73, 4.69, 37.8], [-4.63, 9.01, 37.44], [-2.43, 11.24, 37.33], [-0.26, 4.63, 37.21], [-2.39, 4.53, 36.85], [-0.17, 6.75, 36.85], [-0.08, 8.88, 36.49], [2.11, 2.26, 36.38], [4.33, 4.5, 36.23], [-4.49, 6.43, 35.89], [-2.07, 8.84, 35.88], [-5.43, 9.81, 35.81], [2.15, 4.27, 35.82], [0.1, 2.24, 35.81], [-2.04, 10.85, 35.3], [2.42, 6.4, 35.36], [-1.74, 4.08, 34.9], [0.3, 6.12, 34.92], [-3.04, 7.39, 34.93], [-4.04, 10.79, 34.72], [-6.42, 8.41, 34.71], [0.54, 8.3, 34.43], [-1.7, 6.08, 34.37], [-3.99, 12.82, 34.12], [2.8, 3.83, 33.84], [0.55, 1.6, 33.81], [0.68, 3.73, 33.54], [-1.65, 10.45, 33.28], [-3.93, 8.12, 33.28], [0.69, 5.72, 32.94], [-1.32, 3.69, 32.88], [-4.69, 4.71, 32.81], [-6.16, 8.02, 32.68], [-3.66, 10.4, 32.72], [-1.23, 5.63, 32.29], [-5.76, 10.15, 32.28], [-5.44, 12.25, 31.82], [1.02, 1.11, 31.77], [2.06, 6.74, 32.02], [-3.2, 5.66, 31.91], [-1.29, 7.66, 31.98], [1.36, 3.18, 31.66], [3.35, 5.42, 31.42], [-3.12, 7.59, 31.6], [-3.3, 9.36, 30.99]], "relaxed_positions_A": [[-2.22, 6.67, 6.57], [2.22, 4.73, 6.59], [-2.22, 4.17, 6.58], [0.0, 0.0, 8.37], [0.0, 4.45, 8.37], [-0.0, 6.67, 10.1], [0.01, 2.23, 10.1], [-2.22, 6.67, 11.57], [-2.22, 2.22, 11.57], [2.22, 4.44, 13.06], [-2.22, 4.44, 13.06], [0.0, 0.0, 14.76], [0.0, 4.44, 14.76], [0.0, 6.67, 16.47], [0.0, 2.22, 16.47], [-2.22, 6.67, 17.96], [-2.22, 2.22, 17.96], [2.22, 4.44, 19.44], [-2.22, 4.44, 19.44], [0.0, 0.0, 21.15], [0.0, 4.44, 21.15], [0.0, 6.67, 22.86], [0.0, 2.22, 22.86], [-2.22, 6.67, 24.35], [-2.22, 2.22, 24.35], [2.12, 4.46, 25.72], [-2.34, 4.46, 25.96], [-8.79, 8.84, 27.03], [-0.02, 4.41, 27.57], [0.16, 6.47, 29.53], [0.65, 1.97, 28.86], [2.7, 5.46, 29.43], [2.22, 2.22, 6.57], [-2.22, 9.17, 6.59], [-6.66, 8.61, 6.58], [-4.44, 4.45, 8.37], [-4.44, 8.89, 8.37], [-4.45, 11.12, 10.1], [-4.44, 6.67, 10.1], [2.22, 2.22, 11.57], [-6.67, 6.67, 11.57], [-2.22, 8.89, 13.06], [-6.67, 8.89, 13.06], [-4.44, 4.44, 14.76], [-4.44, 8.89, 14.76], [-4.44, 11.11, 16.47], [-4.44, 6.67, 16.47], [2.22, 2.22, 17.96], [-6.67, 6.67, 17.96], [-2.22, 8.89, 19.44], [-6.67, 8.89, 19.44], [-4.44, 4.44, 21.15], [-4.44, 8.89, 21.15], [-4.44, 11.11, 22.86], [-4.44, 6.67, 22.86], [2.22, 2.22, 24.35], [-6.67, 6.67, 24.35], [-2.22, 8.89, 25.98], [-6.43, 8.86, 25.68], [-0.09, 8.86, 27.91], [-4.48, 8.94, 27.73], [-5.21, 11.43, 28.97], [-5.08, 6.89, 29.58], [-7.55, 7.64, 30.52], [-2.66, 4.27, 54.87], [-4.21, 4.71, 54.01], [2.01, 2.22, 54.4], [4.16, 4.44, 54.17], [-4.33, 6.55, 53.86], [-1.67, 8.86, 54.07], [-5.79, 10.24, 52.95], [2.09, 4.21, 53.78], [0.18, 1.97, 53.76], [-1.92, 10.83, 53.4], [2.48, 6.33, 53.4], [-1.45, 3.98, 53.06], [0.5, 6.04, 52.77], [-2.82, 7.56, 52.99], [-3.87, 10.68, 52.87], [-6.35, 8.33, 52.85], [-3.79, 3.83, 52.37], [-1.52, 6.08, 52.58], [-3.89, 12.68, 52.25], [2.87, 3.54, 51.98], [0.75, 1.5, 51.9], [0.75, 3.62, 51.49], [-1.47, 10.33, 51.44], [-3.68, 8.15, 51.31], [0.84, 5.64, 50.84], [-1.28, 3.59, 51.0], [-0.18, 9.04, 50.71], [-5.9, 7.89, 50.82], [-3.47, 10.31, 50.82], [-1.22, 5.57, 50.39], [-5.63, 10.03, 50.54], [-5.33, 12.14, 49.91], [-7.74, 9.7, 49.9], [2.27, 6.64, 49.84], [-3.18, 5.55, 49.83], [-1.14, 7.58, 49.84], [1.38, 3.0, 49.46], [3.58, 5.26, 49.34], [-3.13, 7.54, 49.23], [-5.26, 7.45, 48.87], [-3.04, 9.67, 48.87], [-2.96, 11.79, 48.51], [-0.77, 5.18, 48.39], [1.42, 7.41, 48.27], [-7.34, 9.34, 47.92], [-4.94, 11.74, 47.92], [0.58, 3.83, 47.86], [-0.75, 7.19, 47.82], [-2.78, 5.14, 47.83], [3.99, 4.86, 47.37], [-0.45, 9.3, 47.36], [-4.6, 6.97, 46.91], [-2.58, 9.02, 46.91], [-5.93, 10.33, 46.87], [1.98, 4.82, 46.82], [-0.42, 2.43, 46.82], [-2.33, 11.19, 46.46], [-4.58, 8.98, 46.34], [2.04, 6.81, 46.22], [-0.09, 6.72, 45.86], [-2.32, 4.5, 45.86], [-2.23, 6.62, 45.5], [4.4, 4.46, 45.39], [2.15, 2.24, 45.27], [-2.17, 8.61, 44.91], [-4.21, 6.57, 44.91], [-3.14, 12.0, 44.86], [-0.03, 2.02, 44.82], [2.39, 4.41, 44.82], [-4.17, 8.58, 44.36], [0.27, 4.14, 44.36], [0.57, 6.25, 43.91], [-1.85, 3.86, 43.9], [-0.76, 9.6, 43.86], [-6.18, 8.54, 43.81], [-4.14, 10.59, 43.81], [-1.6, 6.02, 43.45], [0.59, 8.26, 43.34], [-6.12, 10.53, 43.22], [0.63, 1.55, 42.86], [2.85, 3.77, 42.86], [2.94, 5.9, 42.5], [-3.76, 8.18, 42.38], [-1.57, 10.41, 42.27], [-1.44, 3.44, 41.91], [0.96, 5.84, 41.91], [-2.42, 6.83, 41.86], [-3.74, 10.19, 41.81], [-5.77, 8.13, 41.82], [1.0, 7.85, 41.36], [-3.45, 12.3, 41.35], [-7.6, 9.96, 40.9], [-5.57, 12.02, 40.9], [-0.03, 4.43, 40.86], [-1.01, 7.82, 40.81], [-3.41, 5.42, 40.81], [3.57, 5.3, 40.45], [1.31, 3.09, 40.33], [-0.95, 9.81, 40.22], [-3.09, 9.71, 39.85], [-5.31, 7.49, 39.85], [-5.22, 9.62, 39.49], [1.41, 7.45, 39.38], [-0.85, 5.24, 39.26], [-5.16, 11.61, 38.9], [-7.21, 9.56, 38.9], [2.75, 6.1, 38.85], [-3.02, 5.02, 38.81], [-0.6, 7.41, 38.82], [1.72, 2.68, 38.35], [-2.72, 7.13, 38.35], [-2.43, 9.24, 37.9], [-4.85, 6.85, 37.89], [-3.75, 12.59, 37.86], [-0.29, 2.65, 37.8], [1.76, 4.7, 37.81], [-4.6, 9.02, 37.45], [-2.41, 11.25, 37.33], [-0.23, 4.64, 37.21], [-2.36, 4.54, 36.85], [-0.14, 6.76, 36.85], [-0.05, 8.89, 36.49], [2.14, 2.27, 36.37], [4.36, 4.49, 36.2], [-4.46, 6.44, 35.89], [-2.04, 8.86, 35.89], [-5.4, 9.82, 35.8], [2.18, 4.28, 35.82], [0.13, 2.23, 35.81], [-2.01, 10.87, 35.29], [2.46, 6.4, 35.35], [-1.71, 4.08, 34.9], [0.33, 6.12, 34.92], [-3.0, 7.39, 34.94], [-4.01, 10.82, 34.7], [-6.41, 8.43, 34.68], [0.57, 8.29, 34.45], [-1.67, 6.07, 34.39], [-3.96, 12.84, 34.11], [2.82, 3.81, 33.84], [0.57, 1.6, 33.8], [0.72, 3.72, 33.53], [-1.61, 10.48, 33.27], [-3.91, 8.17, 33.32], [0.71, 5.71, 32.94], [-1.29, 3.7, 32.89], [-4.66, 4.71, 32.84], [-6.06, 8.03, 32.67], [-3.63, 10.4, 32.69], [-1.21, 5.65, 32.29], [-5.74, 10.15, 32.3], [-5.45, 12.26, 31.81], [1.01, 1.12, 31.77], [2.08, 6.74, 32.04], [-3.19, 5.67, 31.93], [-1.28, 7.67, 32.05], [1.37, 3.16, 31.63], [3.35, 5.42, 31.43], [-3.12, 7.59, 31.63], [-3.26, 9.37, 30.98]], "largest_force_eV_per_A": 0.075}, "notes_on_the_results": {"warnings": ["InGaSb₂'s bare levels, and so the dipole, are those of its partly filled plane, and may be far from a real surface's. So may the line-up, where the crystals hardly bond.", "Spin–orbit coupling may close or invert InGaSb₂'s gap, so its edges may be out by a few tenths of an eV.", "Alone, the slab of Mg₃Nb₆O₁₁ has states deep in its gap, as a face that isn't fully reconstructed does. Its bare levels, the dipole and the work may therefore be far from a real surface's, and so may the line-up where the crystals hardly bond.", "The joined cell has next to no gap in r²SCAN, so the offsets depend on how the states there are filled.", "The joined cell has rearranged, moving an atom of Ga in InGaSb₂ by 1.8 Å, and another search could end elsewhere.", "Alone, the slab of InGaSb₂ has rearranged, moving an atom of Ga by 1.4 Å. Its bare levels are that slab's, and the work is measured against it.", "Another arrangement ties with the reported one, so its values could have come first.", "The comparison with measurements had no search of the whole zone, and took every spin–orbit shift from r²SCAN, so it doesn't test how the edges of InGaSb₂ are found here."], "why_null": "Values of other_endings, work_of_separation_J_per_m2 and interface_dipole_eV that aren't known to be sound are left out."}, "run_times": ["structure search with the learned potential PET-MAD and D3 (224 atoms): 382 s on 16 vCPUs (Intel Xeon).", "r²SCAN+rVV10 potentials and edges of a bulk crystal in our DFT code, 2 runs (4 to 20 atoms): 4 to 6 s each on 16 vCPUs (AMD EPYC).", "HSE06 band edges of a bulk crystal in our DFT code, 2 runs (4 to 20 atoms): 6 to 12 s each on 16 vCPUs (AMD EPYC).", "r²SCAN+rVV10 relaxation of a slab in our DFT code, 5 runs (64 to 224 atoms): 93 to 2,843 s each on 16 vCPUs (AMD EPYC, Intel Xeon).", "r²SCAN+rVV10 single point of a slab in our DFT code, 5 runs (64 to 224 atoms): 51 to 503 s each on 16 vCPUs (AMD EPYC).", "structure search with the learned potential PET-MAD and D3 (224 atoms): 624 s on 16 vCPUs (AMD EPYC).", "r²SCAN+rVV10 single point of a slab in our DFT code, 3 runs (224 atoms): 145 to 305 s each on 32 vCPUs (AMD EPYC, Intel Xeon).", "r²SCAN+rVV10 single point of a slab in our DFT code, 3 runs (64 atoms): 93 to 166 s each on 8 vCPUs (AMD EPYC, Intel Xeon).", "r²SCAN+rVV10 single point of a slab in our DFT code (160 atoms): 164 s on 16 vCPUs (AMD EPYC).", "potentials and band edges of a bulk crystal in our DFT code, in r²SCAN+rVV10, 2 runs (4 to 20 atoms): 4 to 7 s each on 16 vCPUs (AMD EPYC, Intel Xeon).", "r²SCAN+rVV10 relaxation of a slab in our DFT code, 2 runs (224 atoms): 1,841 to 3,180 s each on 32 vCPUs (Intel Xeon).", "r²SCAN+rVV10 relaxation of a slab in our DFT code, 2 runs (64 atoms): 73 to 183 s each on 16 vCPUs (AMD EPYC).", "energies of bare slabs, with their faces cut and relaxed, in the learned potential PET-MAD with D3, 2 runs (64 atoms): 21 to 23 s each on 4 vCPUs (AMD EPYC).", "HSE06 band edges of InGaSb₂, at listed points and over the zone, in our DFT code (4 atoms): 8 s on 16 vCPUs (AMD EPYC).", "HSE06 band edges of InGaSb₂ over the zone, without and with spin–orbit coupling, each started from r²SCAN, in our DFT code (4 atoms): 70 s on 16 vCPUs (Intel Xeon).", "HSE06 band edges of Mg₃Nb₆O₁₁, at listed points and over the zone, in our DFT code (20 atoms): 29 s on 16 vCPUs (Intel Xeon)."]}